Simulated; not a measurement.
{"formula": "RbMgBe3F9", "space_group": "P-6c2", "property": "effective masses", "method": {"name": "r²SCAN without spin–orbit coupling or phonons, as the bare bands' conductivity masses, averaged over each edge's carriers at 300 K", "program": "The DFT code and BoltzTraP2 26.3.1", "known_error": "We have no test on bands as narrow as its holes', whose masses depend strongly on the functional, and whose real carriers often hop as small polarons, while in our tests the electrons' masses of 12 semiconductors were 8% off HSE06's."}, "notes": ["A carrier's mass is the harmonic mean over directions.", "The distance to the next band is the least at one k-point, among the states within 0.1 eV of the edge.", "The remaining notes are on the crystal's structure and ground state.", "The gap of a halide in r²SCAN is typically 25 to 35% too narrow, by our tests."], "structure": {"cell": {"a": 6.64, "c": 9.597}, "sites": [["Rb", "2a", 0, 0, 0], ["Mg", "2c", "1/3", "2/3", 0], ["Be", "6k", 0.4558, 0.0534, 0.25], ["F", "6k", 0.423, 0.2742, 0.25], ["F", "12l", 0.0861, 0.4271, 0.1184]], "relaxed_in": "r²SCAN", "starting_structure": "a guess, made by putting other elements into another crystal's structure, and relaxing or resizing it with learned potentials"}, "values": {"electron_mass_mₑ": 0.62, "electron_masses_by_direction_mₑ": {"in the ab plane": 0.64, "along c": 0.58}, "electron_density_of_states_mass_mₑ": 0.62, "effective_density_of_conduction_states_at_300_K_per_cm3": 1.2e+19, "conduction_bottom_at": "Γ", "distance_to_the_next_conduction_band_eV": 1.49, "hole_mass_mₑ": 6.3, "hole_masses_by_direction_mₑ": {"in the ab plane": 26, "along c": 2.5}, "hole_density_of_states_mass_mₑ": 13, "effective_density_of_valence_states_at_300_K_per_cm3": 1.1e+21, "valence_top_at": "M", "distance_to_the_next_valence_band_eV": 0.0}, "ground_state": {"method": "r²SCAN", "program": "dft", "energy_above_hull_meV_per_atom": 0, "magnetic_order": "none"}, "run_times": {"this_property": ["r²SCAN single point with band energies, 5 runs (28 atoms, 48 k-points): from 12 s (bands at 24 k-points) to 3.0 min (bands at 320 k-points) on 16 vCPUs (Intel Xeon), summing to 7.3 min.", "BoltzTraP2, band interpolation and Boltzmann transport (28 atoms, 7 bands, 304 irreducible k-points): 5 s on 4 vCPUs (AMD EPYC).", "Together these used 2.0 vCPU-hours."]}}